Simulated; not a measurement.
{"material": "F-43m LuNiSb(110) on P-4m2 InGaSb₂(100) [zincblende (110)]", "family": "junctions of semiconductors and insulators", "design": {"substrate": "InGaSb2", "film": "LuNiSb", "fit": 1}, "method": "One abrupt interface between two stoichiometric slabs in vacuum, at 0 K, with the film strained to the substrate. Indices are on the axes of each space group's standard setting. Each crystal was relaxed beforehand in r²SCAN+rVV10 in VASP. The learned potential PET-MAD ranked its faces and endings, and with D3 chose the arrangement, and but for magnetic metals and some other magnets set the film's thinning and inner displacements and each slab's far face, which DFT holds as they are. r²SCAN+rVV10 in our DFT code (PAW, 480 eV, dipole correction) relaxed up to 6 Å on each side of the interface, and the same atoms of each slab alone, for up to three pairs of endings. The values are those of the pair with the highest work of separation less the cost of its two cuts, which is the potential's less what the bare slabs gain in DFT. Band edges are those of the unstrained bulk crystals in HSE06, plus any spin–orbit shift from r²SCAN in VASP, lined up by the atoms' potentials in each slab's middle, and followed to the interface along any field there.", "check_against_measurements": {"summary": "The valence offsets were compared with published measurements on 103 pairs, whatever face was measured, and the conduction offsets on 40, many of them derived from measured gaps. They were 0.91 and 0.93 eV off (root mean square). Half of the valence offsets were within 0.38 eV, but 19 missed by over 1 eV, and the worst by 3.9 eV. Sorted afterwards, those with a face that is said to be made neutral by a partly filled plane, or with a warning of a field, did no better than predicting no change, and those with a gap of over 6 eV were about 1.2 eV off. The work and the dipole are unchecked. About a fifth of the library was added after this comparison: most of its magnets, ordered alloys and semimetals, every crystal of over 24 atoms, and those with Pr, Nd or a noble gas.", "properties": {"valence offset": {"bar": "missed, with a mean error in a change of 0.92 eV, against a bar of 0.35 and 1.76 for predicting no change", "least_change_taken_as_resolved": "0.95 eV"}, "conduction offset": {"bar": "missed, with a mean error in a change of 0.70 eV, against a bar of 0.35 and 1.42 for predicting no change", "least_change_taken_as_resolved": "0.95 eV"}}}, "known_limit": "Where our DFT code holds a lanthanide's 4f shell in the core, it uses pslibrary's PAW files with an added f projector. That projector was set by agreement with VASP, so a repeat in VASP isn't wholly independent.", "warnings": ["Under this face, InGaSb₂'s ordered cell has planes with unlike shares of In and Ga, where a random alloy's are alike. So its bare levels and the values belong to this ordering and ending, and needn't be the alloy's.", "The 4f electrons of Lu are held in the core, as for a trivalent atom, by pslibrary's PAW files with an added f projector that was set by agreement with VASP.", "InGaSb₂ is a small ordered cell, which stands for a crystal whose mixed atoms are usually disordered. Its gap and band edges may differ from a random one's by a few tenths of an eV.", "Nothing tests how far the two crystals would react in time, or whether this interface could be grown. Other faces, endings or oxygen contents can give very different values."], "caution": "Some of these results are doubtful; see the notes after them.", "substrate": {"formula": "InGaSb2", "space_group": "P-4m2", "lattice_lengths_A": [4.445, 4.445, 6.388], "face": "(100)", "cells_in_the_ending": 1, "outer_planes_before_relaxing": "GaSb, InSb at 2.2 Å", "on_the_relaxed_bare_face": "each element's outermost atom lies at a depth of 0.0 Å for Sb, 0.9 Å for Ga and 2.4 Å for In", "hse06_gap_eV": 0.11, "r2scan_rvv10_gap_without_spin_orbit_coupling_eV": 0.06, "spin_orbit_coupling_included": true, "bare_ionisation_energy_eV": 4.59, "bare_electron_affinity_eV": 4.48}, "film": {"formula": "LuNiSb", "space_group": "F-43m", "lattice_lengths_A": [6.199, 6.199, 6.199], "face": "(110)", "cells_in_the_ending": 1, "outer_planes_before_relaxing": "LuNiSb, LuNiSb at 2.2 Å", "on_the_relaxed_bare_face": "each element's outermost atom lies at a depth of 0.0 Å for Sb, 0.1 Å for Lu and 0.3 Å for Ni", "note": "The lattice lengths are the unstrained crystal's, and the bare levels the strained film's.", "hse06_gap_eV": 0.34, "r2scan_rvv10_gap_without_spin_orbit_coupling_eV": 0.32, "spin_orbit_coupling_included": true, "bare_ionisation_energy_eV": 3.87, "bare_electron_affinity_eV": 3.53}, "fit": "1 cell of LuNiSb(110) on 1 of InGaSb₂(100), with [1-10] along [010], in 28.4 Å² and 53 atoms; the film is strained by +3.1% and +1.4% in the plane and −1.4% along its normal", "values": {"valence_offset_eV": 0.38, "conduction_offset_eV": 0.61, "work_of_separation_J_per_m2": 1.89, "shortest_distance_across_A": 2.61, "interface_dipole_eV": -0.34, "alignment": "a broken gap (type III), with the lower conduction edge in InGaSb₂ and the higher valence edge in LuNiSb"}, "standard_errors": {"work_of_separation_J_per_m2": 0.01, "valence_offset_eV": 0.2, "conduction_offset_eV": 0.2, "interface_dipole_eV": 0.21, "shortest_distance_across_A": 0.01}, "definitions": {"valence_offset_eV": "The film's valence edge less the substrate's.", "conduction_offset_eV": "The film's conduction edge less the substrate's.", "work_of_separation_J_per_m2": "The energy to part the interface into two relaxed slabs, with the film still strained.", "shortest_distance_across_A": "The shortest distance between an atom of the substrate and one of the film.", "interface_dipole_eV": "How far joining raises the film's levels against the substrate's, from where a common vacuum level puts them.", "standard_errors": "Rough allowances for tied endings, a field in a slab, charge in r²SCAN's bands or a semimetal's gap on the k-mesh. They aren't statistical, and leave out the method's own error."}, "search": ["the learned potential PET-MAD, with D3's dispersion, relaxed 32 placings of 2 pairs of endings, and has a work of separation of 1.91 J/m² for this one", "InGaSb₂ ends, before relaxing and in one cell of its face, in GaSb, InSb at 2.2 Å", "LuNiSb ends, before relaxing and in one cell of its face, in LuNiSb, LuNiSb at 2.2 Å", "InGaSb₂'s indices are on its ordered cell's axes, and its (100) is the (110) face of its parent zincblende"], "other_endings": ["in the same DFT with InGaSb₂ ending in InSb, GaSb at 2.2 Å, which ranks 0.03 J/m² behind: valence offset +0.37 eV, conduction offset +0.60 eV, dipole −0.20 eV and work of separation 1.87 J/m², with a bare ionisation energy of 4.44 eV for InGaSb₂ and Ni–Sb nearest across (its joined cell's furthest atom, of Sb, moved 0.24 Å; less sure, for charge in r²SCAN's own bands)", "another pair of endings ties with the first, in this ranking or in the potential's alone, so its values could have come first"], "bonding": "shortest distance across 2.61 Å (Ni–Sb, the film's atom first); contacts within 1.17 times their covalent radii and 0.7 Å of both atoms' shortest: Ni–Sb 3.5 per nm² at 2.61 Å, Sb–Ga 3.5 per nm² at 2.74 Å, Lu–Ga 3.5 per nm² at 2.90 Å, Lu–Sb 7.0 per nm² at 3.08–3.09 Å", "structure": {"cell_A": [[4.445, 0.0, 0.0], [0.0, 6.388, 0.0], [0.0, 0.0, 57.6]], "symbols": "In Sb Ga Sb In Sb Ga Sb In Sb Ga Sb In Sb Ga Sb In Sb Ga Sb Lu Ni Sb Lu Ni Sb Lu Ni Sb Lu Ni Sb Lu Ni Sb Lu Ni Sb Lu Ni Sb Lu Ni Sb Lu Ni Sb Lu Ni Sb Lu Ni Sb", "substrate_atoms": 20, "positions_from_the_learned_potential_A": [[4.44, 5.94, 7.51], [2.22, 4.46, 6.76], [2.23, 3.25, 9.14], [0.0, 1.75, 9.2], [0.0, 0.0, 11.42], [2.22, 4.68, 11.42], [2.22, 3.19, 13.64], [0.0, 1.71, 13.64], [0.0, 0.0, 15.87], [2.22, 4.68, 15.87], [2.22, 3.19, 18.09], [0.0, 1.71, 18.09], [0.0, 0.0, 20.31], [2.22, 4.68, 20.31], [2.21, 3.17, 22.5], [4.43, 1.7, 22.55], [4.43, 0.01, 24.78], [2.2, 4.7, 24.69], [2.19, 3.32, 26.9], [4.41, 1.59, 27.09], [2.19, 1.6, 50.75], [4.41, 6.36, 50.6], [2.18, 4.83, 50.84], [4.41, 4.78, 48.61], [2.19, 3.18, 48.6], [4.41, 1.62, 48.6], [2.19, 1.59, 46.43], [4.41, 0.01, 46.44], [2.19, 4.8, 46.44], [4.41, 4.79, 44.28], [2.19, 3.21, 44.28], [4.41, 1.61, 44.28], [2.19, 1.6, 42.12], [4.41, 0.01, 42.12], [2.19, 4.81, 42.12], [4.41, 4.79, 39.96], [2.19, 3.21, 39.96], [4.41, 1.61, 39.96], [2.19, 1.6, 37.8], [4.41, 0.01, 37.8], [2.19, 4.81, 37.8], [4.41, 4.79, 35.64], [2.19, 3.21, 35.64], [4.41, 1.61, 35.64], [2.19, 1.6, 33.49], [4.41, 0.01, 33.49], [2.19, 4.81, 33.48], [4.41, 4.79, 31.31], [2.19, 3.22, 31.33], [4.41, 1.6, 31.34], [2.19, 1.61, 29.21], [4.41, 0.03, 29.19], [2.19, 4.89, 29.15]], "relaxed_positions_A": [[4.44, 5.94, 7.51], [2.22, 4.46, 6.76], [2.23, 3.25, 9.14], [0.0, 1.75, 9.2], [0.0, 0.0, 11.42], [2.22, 4.68, 11.42], [2.22, 3.19, 13.64], [0.0, 1.71, 13.64], [0.0, 0.0, 15.87], [2.22, 4.68, 15.87], [2.22, 3.19, 18.09], [0.0, 1.71, 18.09], [0.0, 0.0, 20.31], [2.22, 4.68, 20.31], [2.21, 3.17, 22.5], [4.43, 1.69, 22.55], [4.43, 0.01, 24.8], [2.2, 4.69, 24.69], [2.19, 3.32, 26.91], [4.42, 1.58, 27.11], [2.19, 1.6, 50.76], [4.41, 6.36, 50.61], [2.19, 4.84, 50.85], [4.41, 4.78, 48.63], [2.19, 3.18, 48.61], [4.41, 1.62, 48.62], [2.19, 1.59, 46.45], [4.41, 0.02, 46.45], [2.19, 4.8, 46.45], [4.41, 4.8, 44.3], [2.19, 3.21, 44.3], [4.41, 1.62, 44.3], [2.19, 1.6, 42.14], [4.41, 0.02, 42.14], [2.19, 4.81, 42.14], [4.41, 4.8, 39.98], [2.19, 3.21, 39.98], [4.41, 1.62, 39.98], [2.19, 1.6, 37.82], [4.41, 0.02, 37.82], [2.19, 4.81, 37.82], [4.41, 4.8, 35.66], [2.19, 3.21, 35.66], [4.41, 1.62, 35.66], [2.19, 1.6, 33.51], [4.41, 0.02, 33.5], [2.19, 4.81, 33.49], [4.41, 4.79, 31.32], [2.19, 3.22, 31.34], [4.41, 1.61, 31.37], [2.19, 1.6, 29.25], [4.41, 0.06, 29.23], [2.19, 4.89, 29.16]], "largest_force_eV_per_A": 0.026}, "notes_on_the_results": {"warnings": ["r²SCAN inverts InGaSb₂'s bands, at least with spin–orbit coupling, so its shifts are those of its p and s levels at Γ, which were told apart once beforehand. Its edges are less sure for that.", "In r²SCAN's narrower gaps the two crystals' bands overlap, so charge that passes between them may make the offsets too small."]}, "run_times": ["structure search with the learned potential PET-MAD and D3 (53 atoms): 128 s on 16 vCPUs (AMD EPYC).", "r²SCAN+rVV10 potentials and edges of a bulk crystal in our DFT code (4 atoms): 4 s on 16 vCPUs (AMD EPYC).", "HSE06 band edges of a bulk crystal in our DFT code (4 atoms): 6 s on 16 vCPUs (AMD EPYC).", "r²SCAN+rVV10 potentials and edges of a bulk crystal in our DFT code (3 atoms): 5 s on 16 vCPUs (AMD EPYC).", "HSE06 band edges of a bulk crystal in our DFT code (3 atoms): 75 s on 16 vCPUs (AMD EPYC).", "r²SCAN+rVV10 relaxation of a slab in our DFT code, 3 runs (33 to 53 atoms): 384 to 952 s each on 16 vCPUs (Intel Xeon).", "r²SCAN+rVV10 single point of a slab in our DFT code, 3 runs (33 to 53 atoms): 188 to 1,024 s each on 16 vCPUs (Intel Xeon).", "r²SCAN+rVV10 relaxation of a slab in our DFT code, 2 runs (20 atoms): 31 to 64 s each on 16 vCPUs (AMD EPYC, Intel Xeon).", "r²SCAN+rVV10 single point of a slab in our DFT code, 2 runs (20 atoms): 27 to 32 s each on 16 vCPUs (AMD EPYC, Intel Xeon)."]}